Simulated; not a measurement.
{"formula": "Ba4Pd3ThO12", "space_group": "R-3m", "property": "effective masses", "method": {"name": "r²SCAN without spin–orbit coupling or phonons, as the bare bands' conductivity masses, averaged over each edge's carriers at 300 K", "program": "The DFT code and BoltzTraP2 26.3.1"}, "notes": ["A carrier's mass is the harmonic mean over directions.", "The distance to the next band is the least at one k-point, among the states within 0.1 eV of the edge.", "In reality an actinide's 5f bands are much changed by spin–orbit coupling and by correlation, which are left out, so the figures for any edge that is made of them are only a rough guide.", "Coordinates of k are in the reciprocal axes of the conventional cell.", "The remaining notes are on the crystal's structure and ground state.", "In our tests on compounds of Rh, Ir, Pd, Pt or Au with oxygen or a halogen, the gap in r²SCAN was typically 30 to 50% narrower than HSE06's, which may itself be too wide."], "caution": "Some of these results are doubtful; see the notes after them.", "values": {"electron_mass_mₑ": 8.6, "electron_masses_by_direction_mₑ": {"in the ab plane": 7.7, "along c": 11}, "electron_density_of_states_mass_mₑ": 18, "effective_density_of_conduction_states_at_300_K_per_cm3": 2e+21, "conduction_bottom_at": "Γ", "distance_to_the_next_conduction_band_eV": 0.0, "hole_mass_mₑ": 4.5, "hole_masses_by_direction_mₑ": {"in the ab plane": 5.5, "along c": 3.3}, "hole_density_of_states_mass_mₑ": 8.6, "effective_density_of_valence_states_at_300_K_per_cm3": 6.3e+20, "valence_top_at": "zone-boundary point k = (0, 0.5, 1)", "distance_to_the_next_valence_band_eV": 0.06}, "structure": {"cell": {"a": 5.87, "c": 30.585}, "sites": [["Ba", "6c", 0, 0, 0.2217], ["Ba", "6c", 0, 0, 0.3705], ["Pd", "3a", 0, 0, 0], ["Pd", "6c", 0, 0, 0.0861], ["Th", "3b", 0, 0, 0.5], ["O", "18h", 0.1525, 0.8475, 0.9579], ["O", "18h", 0.1592, 0.8408, 0.1221]], "relaxed_in": "r²SCAN", "starting_structure": "a guess, made by putting other elements into another crystal's structure, and relaxing or resizing it with learned potentials"}, "ground_state": {"method": "r²SCAN", "program": "dft", "energy_above_hull_meV_per_atom": 4, "magnetic_order": "none"}, "notes_on_the_results": {"notes": ["Two bands meet at the conduction bottom, to within 5 meV."], "on_the_method": {"known_error": "We have no test on bands as narrow as its electrons' and holes', whose masses depend strongly on the functional, and whose real carriers often hop as small polarons."}}, "run_times": {"this_property": ["r²SCAN single point with band energies (20 atoms, 32 k-points, bands at 28 k-points): 34 s on 4 vCPUs (Intel Xeon).", "r²SCAN single point with band energies, 4 runs (20 atoms, 32 k-points): from 20 s (bands at 140 k-points) to 45 s (bands at 320 k-points) on 16 vCPUs (Intel Xeon), summing to 2.1 min.", "BoltzTraP2, band interpolation and Boltzmann transport (20 atoms, 12 bands, 308 irreducible k-points): 10 s on 4 vCPUs (AMD EPYC).", "Together these used 37 vCPU-minutes."]}}